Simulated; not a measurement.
{"series": "Adsorption of fluorinating gases on a free monolayer of MoS₂, with one top S in 16 missing", "what_changes": "the gas", "about": "These values are gathered from the members' own records, and the series may have further members that aren't given here. A pair of members is compared in the methods that have both. The methods disagree on it if two put it in opposite orders, each by more than any stated margin, and it's otherwise too close to tell if one is within that margin. Signs are counted likewise. A percentage is null where the mean size is within the margin. Agreement between methods doesn't show that they're right.", "quantities": [{"quantity": "adsorption energy, in eV", "methods_and_checks": ["Plane-wave PAW DFT, with one adsorbate in a periodic slab's cell. A learned potential proposed the poses, r²SCAN+rVV10 relaxed the best, and the other functionals took its lowest structure, which they relaxed again on metals and left as it was elsewhere, so another form may be lower in them. Each value is for the lowest structure found in which the adsorbate stays whole, counted from the clean slab and the free adsorbate, and is negative for binding. A member that reacted in every start, or in effect in its lowest structure, is missing. Reactions weren't searched for and no barrier was calculated, so a member with no remark on a lower product may be only metastable too. Members can also differ in their cell, as each one's coverage shows, and unlike surfaces in their slab's thickness and in how fully they're ended."], "members": [{"member": "HF", "note": "0.7 per nm²; no bond to the surface; its class is unchecked against measurements", "r²SCAN+rVV10": -0.23, "rev-vdW-DF2": -0.19, "RPBE-D3": -0.24, "HSE06-D3": -0.22, "ωB97M-V": -0.25}, {"member": "NF3", "note": "0.7 per nm²; no bond to the surface; the search also met a lower product of a reaction, at -2.09 eV in r²SCAN+rVV10; its class is unchecked against measurements", "r²SCAN+rVV10": -0.22, "rev-vdW-DF2": -0.18, "RPBE-D3": -0.14, "HSE06-D3": -0.2, "ωB97M-V": -0.25}, {"member": "SF6", "note": "0.7 per nm²; no bond to the surface; its class is unchecked against measurements", "r²SCAN+rVV10": -0.29, "rev-vdW-DF2": -0.24, "RPBE-D3": -0.26, "HSE06-D3": -0.34, "ωB97M-V": -0.32}, {"member": "ClF3", "note": "0.7 per nm²; no bond to the surface; the search also met a lower product of a reaction, at -4.12 eV in r²SCAN+rVV10; its class is unchecked against measurements", "r²SCAN+rVV10": -0.39, "rev-vdW-DF2": -0.41, "RPBE-D3": -0.34, "HSE06-D3": -0.32, "ωB97M-V": -0.21}, {"member": "XeF2", "note": "0.7 per nm²; no bond to the surface; the search also met a lower product of a reaction, at -3.56 eV in r²SCAN+rVV10; its class is unchecked against measurements", "r²SCAN+rVV10": -0.33, "rev-vdW-DF2": -0.28, "RPBE-D3": -0.3, "HSE06-D3": -0.44, "ωB97M-V": -0.39}], "agreement": {"margin": 0.05, "all methods": {"on_each_member's_sign": {"agree": 5, "disagree": 0}, "on_each_pair's_order": {"agree": 3, "disagree": 2, "too_close_to_tell": 5}}, "rev-vdW-DF2 against r²SCAN+rVV10": {"on_each_member's_sign": {"agree": 5, "disagree": 0}, "on_each_pair's_order": {"agree": 7, "disagree": 0, "too_close_to_tell": 3}, "mean_difference": 0.032, "mean_absolute_difference_as_percent_of_the_mean_size": 13.7, "mean_absolute_difference_in_changes_between_members_as_percent_of_their_mean_size": 34.1}, "RPBE-D3 against r²SCAN+rVV10": {"on_each_member's_sign": {"agree": 5, "disagree": 0}, "on_each_pair's_order": {"agree": 6, "disagree": 0, "too_close_to_tell": 4}, "mean_difference": 0.036, "mean_absolute_difference_as_percent_of_the_mean_size": 13.7, "mean_absolute_difference_in_changes_between_members_as_percent_of_their_mean_size": 45.5}, "HSE06-D3 against r²SCAN+rVV10": {"on_each_member's_sign": {"agree": 5, "disagree": 0}, "on_each_pair's_order": {"agree": 6, "disagree": 1, "too_close_to_tell": 3}, "mean_difference": -0.012, "mean_absolute_difference_as_percent_of_the_mean_size": 17.8, "mean_absolute_difference_in_changes_between_members_as_percent_of_their_mean_size": 97.7}, "ωB97M-V against r²SCAN+rVV10": {"on_each_member's_sign": {"agree": 5, "disagree": 0}, "on_each_pair's_order": {"agree": 4, "disagree": 2, "too_close_to_tell": 4}, "mean_difference": 0.008, "mean_absolute_difference_as_percent_of_the_mean_size": 21.9, "mean_absolute_difference_in_changes_between_members_as_percent_of_their_mean_size": 111.4}}}]}